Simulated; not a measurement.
{"formula": "AgBS2", "space_group": "R3c", "property": "surface energy and band edges", "of": {"face": "(1 0 -1 1)", "terminations": ["S, with S at 0.59 Å and B at 0.76 Å beneath it as cut", "S, with Ag at 0.39 Å beneath it as cut"]}, "method": {"name": "r²SCAN on a slab", "program": "dft"}, "notes": ["The cut breaks 5.1 Ag–S (2.51 to 2.55 Å) bonds per nm², besides 3.8 Ag–S (3.17 to 3.30 Å) contacts, for the two new faces together.", "The slab's two sides differ, so its energy and stress are their means, and any pair of numbers is in the order of the terminations.", "The slab is bare and stoichiometric. A learned potential (PET-OMat) chose its cut.", "The remaining notes are on the crystal's structure and ground state.", "r²SCAN puts Cu's and Ag's filled d levels too high, so such a compound's gap is typically 0.6 to 1.1 eV too narrow, and can close."], "caution": "Some of these results are doubtful; see the notes after them.", "values": {"mean_surface_energy_J_per_m2": null, "ionisation_energy_eV": null, "electron_affinity_eV": null}, "structure": {"cell": {"a": 15.517, "c": 7.322}, "sites": [["Ag", "18b", 0.0131, 0.4686, 0], ["B", "18b", 0.021, 0.1208, 0.6265], ["S", "18b", 0.0429, 0.2461, 0.6417], ["S", "18b", 0.131, 0.0229, 0.1217]], "relaxed_in": "r²SCAN", "starting_structure": "a guess, made by putting other elements into another crystal's structure, and relaxing or resizing it with learned potentials", "slab": {"atoms": 72, "thickness_A": 19.3, "surface_cell": {"a": 9.29, "b": 9.29, "gamma": 113.4}}}, "ground_state": {"method": "r²SCAN", "program": "dft", "energy_above_hull_meV_per_atom": 0, "magnetic_order": "none"}, "notes_on_the_results": {"notes": ["As cut, the slab has an electric field inside, from a polar cut or from charge that passes between its sides, and it wasn't relaxed. Another termination of this face needn't have one. Such a field tilts a slab's levels, and makes its energy depend on its thickness. So its figures are unreliable, and none is given as a value.", "The remaining notes are on the crystal's structure and ground state.", "Only estimates put some other structures of this formula higher, so one may still be lower. They rest partly on stored DFT results in the DFT code's r²SCAN+rVV10, shifted by a fit to the scale of the DFT code's r²SCAN, and partly on a structure that a learned potential relaxed, and DFT didn't."], "on_the_method": {"known_error": "None applies, since it gives no value."}}, "run_times": {"this_property": ["The learned potential PET-OMat, first guess at the structure, which DFT may not use (24 atoms): 12 s on 4 vCPUs (Intel Xeon).", "The learned potential PET-OMat, screening and relaxations of candidate slabs, 5 runs (at most 128 atoms): from 1.8 min (1 face) to 5.5 min (13 faces) on 16 vCPUs (AMD EPYC), summing to 15 min.", "r²SCAN single point, 13 runs: from 13 s (24 atoms, 42 k-points) to 5.0 min (120 atoms, 24 k-points, cell with vacuum) on 16 vCPUs (AMD EPYC), summing to 18 min.", "r²SCAN single point, 4 runs: from 19 s (24 atoms, 40 k-points) to 33 s (24 atoms, 36 k-points) on 4 vCPUs (AMD EPYC), summing to 1.8 min.", "r²SCAN relaxation in a fixed cell, 2 runs (6 k-points, cell with vacuum): 39 s (48 atoms, 8 steps) and 47 s (72 atoms, 6 steps) on 16 vCPUs (AMD EPYC).", "r²SCAN single point with band energies (72 atoms, 9 k-points, bands at 17 k-points, cell with vacuum): 79 s on 16 vCPUs (AMD EPYC).", "r²SCAN single point with band energies, 2 runs (24 atoms, bands at 1 k-point): 14 s (3×3×3 k-mesh) and 16 s (28 k-points) on 4 vCPUs (AMD EPYC).", "HSE06 single point with band energies (24 atoms, 28 k-points, bands at 2 k-points): 63 s on 16 vCPUs (AMD EPYC).", "HSE06 single point (48 atoms, 4 k-points, cell with vacuum): 63 s on 16 vCPUs (AMD EPYC).", "Together these used 10 vCPU-hours.", "These runs were for 6 cuts of its faces together."]}}